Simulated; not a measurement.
{"series": "Local modes of Li on a site of Ga paired with another defect, in wurtzite GaN", "what_changes": "the partner, with the pair's charge", "about": "These values are gathered from the members' own records, and the series may have further members that aren't given here. A pair of members is compared in the methods that have both. The methods disagree on it if two put it in opposite orders, each by more than any stated margin, and it's otherwise too close to tell if one is within that margin. Signs are counted likewise. A percentage is null where the mean size is within the margin. Agreement between methods doesn't show that they're right.", "quantities": [{"quantity": "the harmonic wavenumber of the highest local vibrational mode of the defect's light atoms and their neighbours, in cm⁻¹", "methods_and_checks": ["Plane-wave PAW DFT in VASP, by finite displacements, in cells of 64 to 224 sites. Each method relaxes the defect itself, on one fixed lattice. A mode counts as local only outside the host's phonon bands, so a defect with none may still vibrate faster than one whose mode lies in a gap between them. Another method's value is for the mode that is highest in r²SCAN, though it may not be that method's own highest. It's r²SCAN's value times their ratio, which may be from a smaller cell or fewer k-points. A small v is a vacancy. For modes of heavier atoms, r²SCAN passed a check against 45 measured lines in semiconductors, with none in an oxide. It found no mode for one. Its harmonic values of the rest were 2.0% off on average and 9% at worst, and its changes between defects in one host were 8% off, with the right sign in 269 of the 270 that were over 3%. HSE06 was about 2% off, and PBEsol and RPBE 3 to 4% too low."], "members": [{"member": "Li_Ga–Li_i(-1)", "note": "In r²SCAN it lies 9% above the host's phonon bands. The light atom with the largest share is Li (70%), which is nearest to N at 1.85 Å and Li at 1.93 Å.", "r²SCAN": 810.0, "HSE06": 804.0, "PBEsol": 786.0, "RPBE": 812.0}, {"member": "F_N–Li_Ga(0)", "note": "In r²SCAN it lies 2% above the host's phonon bands, but so near them that the longest longitudinal optical waves, which the cell lacks, may reach it. It's mostly a motion of the atoms about the light ones.", "r²SCAN": 759.0, "HSE06": 762.0, "PBEsol": 733.0, "RPBE": 740.0}, {"member": "Li_Ga–Mg_Ga(-1)", "note": "In r²SCAN it lies in the gap between the host's phonon bands, from 342 to 538 cm⁻¹. It's mostly a motion of the atoms about the light ones. A small gap between its levels may soften it.", "r²SCAN": 483.0, "PBEsol": 461.0, "RPBE": 483.0}, {"member": "Li_Ga–P_N(-2)", "note": "In r²SCAN it lies 4% above the host's phonon bands, but so near them that the longest longitudinal optical waves, which the cell lacks, may reach it. It's mostly a motion of the atoms about the light ones.", "r²SCAN": 773.0, "HSE06": 776.0, "PBEsol": 749.0, "RPBE": 755.0}, {"member": "Ca_Ga–Li_Ga(-2)", "note": "In r²SCAN it lies in the gap between the host's phonon bands, from 342 to 538 cm⁻¹. The light atom with the largest share is Li (11%), which is nearest to N at 1.98 Å and N at 1.99 Å. The defect has another mode, which lies higher and above the bands, but has no value here.", "r²SCAN": 495.0, "HSE06": 496.0, "PBEsol": 470.0, "RPBE": 494.0}, {"member": "Li_Ga–Sc_Ga(-2)", "note": "In r²SCAN it lies 3% above the host's phonon bands, but so near them that the longest longitudinal optical waves, which the cell lacks, may reach it. It's mostly a motion of the atoms about the light ones.", "r²SCAN": 761.0, "HSE06": 768.0, "PBEsol": 739.0, "RPBE": 745.0}, {"member": "Li_Ga–Mn_Ga(-1)", "note": "In r²SCAN it lies 3% above the host's phonon bands, but so near them that the longest longitudinal optical waves, which the cell lacks, may reach it. It's mostly a motion of the atoms about the light ones.", "r²SCAN": 765.0, "HSE06": 769.0, "PBEsol": 761.0, "RPBE": 759.0}, {"member": "Li_Ga–Mn_Ga(-2)", "note": "In r²SCAN it lies 1% above the host's phonon bands, but so near them that the longest longitudinal optical waves, which the cell lacks, may reach it. It's mostly a motion of the atoms about the light ones.", "r²SCAN": 751.0, "HSE06": 756.0, "PBEsol": 728.0, "RPBE": 731.0}, {"member": "Li_Ga–Mn_Ga(0)", "note": "In r²SCAN it lies 7% above the host's phonon bands. It's mostly a motion of the atoms about the light ones.", "r²SCAN": 794.0, "HSE06": 798.0, "PBEsol": 787.0, "RPBE": 781.0}, {"member": "Fe_Ga–Li_Ga(-2)", "note": "In r²SCAN it lies 2% above the host's phonon bands, but so near them that the longest longitudinal optical waves, which the cell lacks, may reach it. It's mostly a motion of the atoms about the light ones.", "r²SCAN": 758.0, "HSE06": 763.0, "PBEsol": 733.0, "RPBE": 737.0}, {"member": "Ge_Ga–Li_Ga(-1)", "note": "In r²SCAN it lies 4% above the host's phonon bands, but so near them that the longest longitudinal optical waves, which the cell lacks, may reach it. It's mostly a motion of the atoms about the light ones.", "r²SCAN": 775.0, "HSE06": 785.0, "PBEsol": 753.0, "RPBE": 757.0}, {"member": "In_Ga–Li_Ga(-2)", "note": "In r²SCAN it lies 4% above the host's phonon bands, but so near them that the longest longitudinal optical waves, which the cell lacks, may reach it. It's mostly a motion of the atoms about the light ones.", "r²SCAN": 772.0, "HSE06": 775.0, "PBEsol": 746.0, "RPBE": 749.0}, {"member": "Li_Ga–Sn_Ga(-1)", "note": "In r²SCAN it lies 3% above the host's phonon bands, but so near them that the longest longitudinal optical waves, which the cell lacks, may reach it. It's mostly a motion of the atoms about the light ones.", "r²SCAN": 764.0, "HSE06": 771.0, "PBEsol": 739.0, "RPBE": 743.0}, {"member": "Li_Ga–Sn_Ga(0)", "note": "In r²SCAN it lies in the gap between the host's phonon bands, from 342 to 538 cm⁻¹. It's mostly a motion of the atoms about the light ones.", "r²SCAN": 503.0, "PBEsol": 478.0}], "agreement": {"margin": 10.0, "all methods": {"on_each_member's_sign": {"agree": 14, "disagree": 0}, "on_each_pair's_order": {"agree": 64, "disagree": 0, "too_close_to_tell": 27}}, "PBEsol against r²SCAN": {"on_each_member's_sign": {"agree": 14, "disagree": 0}, "on_each_pair's_order": {"agree": 65, "disagree": 0, "too_close_to_tell": 26}, "mean_difference": -21.4, "mean_absolute_difference_as_percent_of_the_mean_size": 3.0, "mean_absolute_difference_in_changes_between_members_as_percent_of_their_mean_size": 5.5}, "RPBE against r²SCAN": {"on_each_member's_sign": {"agree": 13, "disagree": 0}, "on_each_pair's_order": {"agree": 54, "disagree": 0, "too_close_to_tell": 24}, "mean_difference": -13.4, "mean_absolute_difference_as_percent_of_the_mean_size": 1.9, "mean_absolute_difference_in_changes_between_members_as_percent_of_their_mean_size": 10.8}, "HSE06 against r²SCAN": {"on_each_member's_sign": {"agree": 12, "disagree": 0}, "on_each_pair's_order": {"agree": 42, "disagree": 0, "too_close_to_tell": 24}, "mean_difference": 3.83, "mean_absolute_difference_as_percent_of_the_mean_size": 0.6, "mean_absolute_difference_in_changes_between_members_as_percent_of_their_mean_size": 6.7}}}]}